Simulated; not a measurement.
{"material": "F-43m BP(110) on P3₁21 BeF₂(10-11)", "family": "junctions of semiconductors and insulators", "design": {"substrate": "BeF2", "film": "BP", "fit": 1}, "method": "One abrupt interface between two stoichiometric slabs in vacuum, at 0 K, with the film strained to the substrate. Indices are on the axes of each space group's standard setting. Each crystal was relaxed beforehand in r²SCAN+rVV10 in VASP. The learned potential PET-MAD ranked its faces and endings, and with D3 chose the arrangement, and but for magnetic metals and some other magnets set the film's thinning and inner displacements and each slab's far face, which DFT holds as they are. r²SCAN+rVV10 in our DFT code (PAW, 480 eV, dipole correction) relaxed up to 6 Å on each side of the interface, and the same atoms of each slab alone, for up to three pairs of endings. The values are those of the pair with the highest work of separation less the cost of its two cuts, which is the potential's less what the bare slabs gain in DFT. Band edges are those of the unstrained bulk crystals in HSE06, plus any spin–orbit shift from r²SCAN in VASP, lined up by the atoms' potentials in each slab's middle, and followed to the interface along any field there.", "check_against_measurements": {"summary": "The valence offsets were compared with published measurements on 103 pairs, whatever face was measured, and the conduction offsets on 40, many of them derived from measured gaps. They were 0.91 and 0.93 eV off (root mean square). Half of the valence offsets were within 0.38 eV, but 19 missed by over 1 eV, and the worst by 3.9 eV. Sorted afterwards, those with a face that is said to be made neutral by a partly filled plane, or with a warning of a field, did no better than predicting no change, and those with a gap of over 6 eV were about 1.2 eV off. The work and the dipole are unchecked. About a fifth of the library was added after this comparison: most of its magnets, ordered alloys and semimetals, every crystal of over 24 atoms, and those with Pr, Nd or a noble gas.", "properties": {"valence offset": {"bar": "missed, with a mean error in a change of 0.92 eV, against a bar of 0.35 and 1.76 for predicting no change", "least_change_taken_as_resolved": "0.95 eV"}, "conduction offset": {"bar": "missed, with a mean error in a change of 0.70 eV, against a bar of 0.35 and 1.42 for predicting no change", "least_change_taken_as_resolved": "0.95 eV"}}}, "known_limit": "Our DFT code often warns that a k-mesh, which is shifted off Γ, lacks the crystal's symmetry. For 107 bulk crystals with that warning, the HSE06 gaps were within 0.1 eV of VASP's. Its effect on the slabs is untested.", "warnings": ["Nothing tests how far the two crystals would react in time, or whether this interface could be grown. Other faces, endings or oxygen contents can give very different values."], "substrate": {"formula": "BeF2", "space_group": "P3_121", "lattice_lengths_A": [4.613, 4.613, 5.093], "face": "(10-11)", "cells_in_the_ending": 1, "outer_planes_before_relaxing": "F, BeF₂ at 1.0 Å, BeF at 1.3 Å, BeF at 1.6 Å", "on_the_relaxed_bare_face": "each element's outermost atom lies at a depth of 0.0 Å for F and 1.0 Å for Be", "hse06_gap_eV": 11.07, "r2scan_rvv10_gap_without_spin_orbit_coupling_eV": 9.47, "spin_orbit_coupling_included": false, "bare_ionisation_energy_eV": 12.87, "bare_electron_affinity_eV": 1.81}, "film": {"formula": "BP", "space_group": "F-43m", "lattice_lengths_A": [4.527, 4.527, 4.527], "face": "(110)", "cells_in_the_ending": 1, "outer_planes_before_relaxing": "BP, BP at 1.6 Å", "on_the_relaxed_bare_face": "each element's outermost atom lies at a depth of 0.0 Å for P and 0.5 Å for B", "note": "The lattice lengths are the unstrained crystal's, and the bare levels the strained film's.", "hse06_gap_eV": 1.95, "r2scan_rvv10_gap_without_spin_orbit_coupling_eV": 1.38, "spin_orbit_coupling_included": false, "bare_ionisation_energy_eV": 6.21, "bare_electron_affinity_eV": 4.26}, "fit": "4 cells of BP(110) on 2 of BeF₂(10-11), with [001] along [1-210], in 59.7 Å² and 220 atoms; the film is strained by +1.9% and +1.1% in the plane and −0.4% along its normal", "values": {"valence_offset_eV": 6.33, "conduction_offset_eV": -2.78, "work_of_separation_J_per_m2": 0.55, "shortest_distance_across_A": 1.56, "interface_dipole_eV": -0.33, "alignment": "straddling (type I), with the lower conduction edge in BP and the higher valence edge in BP"}, "standard_errors": {}, "definitions": {"valence_offset_eV": "The film's valence edge less the substrate's.", "conduction_offset_eV": "The film's conduction edge less the substrate's.", "work_of_separation_J_per_m2": "The energy to part the interface into two relaxed slabs, with the film still strained.", "shortest_distance_across_A": "The shortest distance between an atom of the substrate and one of the film.", "interface_dipole_eV": "How far joining raises the film's levels against the substrate's, from where a common vacuum level puts them."}, "search": ["the learned potential PET-MAD, with D3's dispersion, relaxed 32 placings, and has a work of separation of 0.73 J/m² for this one", "BeF₂ ends, before relaxing and in one cell of its face, in F, BeF₂ at 1.0 Å, BeF at 1.3 Å, BeF at 1.6 Å", "BP ends, before relaxing and in one cell of its face, in BP, BP at 1.6 Å"], "other_endings": [], "bonding": "shortest distance across 1.56 Å (B–F, the film's atom first); contacts within 1.17 times their covalent radii and 0.7 Å of both atoms' shortest: B–F 3.3 per nm² at 1.56–1.58 Å, P–Be 3.3 per nm² at 2.28–2.36 Å", "structure": {"cell_A": [[4.613, 0.0, 0.0], [0.0, 12.946, 0.0], [0.0, 0.0, 53.76]], "symbols": "F Be F F Be F F Be F F Be F F Be F F Be F F Be F F Be F F Be F F Be F F Be F F Be F F Be F F Be F F Be F F Be F F Be F F Be F F Be F F Be F F Be F F Be F F Be F F Be F F Be F F Be F F Be F F Be F F Be F F Be F F Be F F Be F F Be F F Be F F Be F F Be F B P B P B P B P B P B P B P B P B P B P B P B P B P B P B P B P B P B P B P B P B P B P B P B P B P B P B P B P B P B P B P B P B P B P B P B P B P B P B P B P B P B P B P B P B P B P B P B P B P B P B P B P B P B P B P B P", "substrate_atoms": 108, "positions_from_the_learned_potential_A": [[1.21, 1.57, 6.66], [1.13, 6.02, 7.98], [4.05, 3.28, 7.43], [2.04, 4.87, 7.71], [0.36, 2.03, 7.71], [4.32, 5.68, 8.16], [3.9, 0.9, 8.22], [3.43, 4.39, 8.24], [1.1, 2.36, 9.09], [3.33, 4.05, 9.75], [1.07, 2.0, 10.57], [1.61, 5.65, 10.6], [1.96, 0.75, 10.85], [2.48, 4.41, 10.98], [4.27, 1.66, 11.09], [1.57, 3.23, 11.37], [3.38, 0.44, 11.36], [3.39, 4.71, 12.19], [3.39, 0.12, 12.88], [3.36, 4.42, 13.72], [1.6, 1.63, 13.77], [4.23, 3.17, 14.02], [2.5, 0.41, 14.11], [1.93, 4.12, 14.2], [3.91, 5.67, 14.44], [1.05, 2.88, 14.5], [3.39, 0.7, 15.34], [1.08, 2.59, 16.02], [3.36, 0.41, 16.86], [3.91, 4.1, 16.91], [1.93, 5.64, 17.16], [0.2, 2.88, 17.25], [1.93, 0.12, 17.34], [3.91, 1.66, 17.59], [3.36, 5.34, 17.64], [1.08, 3.17, 18.48], [3.39, 5.05, 19.16], [1.14, 2.76, 19.95], [4.11, 0.08, 20.49], [2.11, 1.64, 20.35], [2.48, 5.49, 20.29], [4.38, 2.55, 20.57], [1.65, 4.13, 20.9], [3.49, 1.35, 21.05], [3.34, 5.95, 21.45], [3.42, 1.29, 22.64], [3.48, 5.43, 22.89], [1.37, 2.46, 22.81], [4.34, 4.18, 22.76], [2.16, 1.39, 23.6], [2.07, 4.92, 23.33], [1.59, 12.94, 23.72], [1.2, 3.93, 22.55], [1.84, 1.93, 25.11], [3.52, 8.04, 6.66], [3.44, 12.49, 7.98], [1.74, 9.76, 7.43], [4.35, 11.34, 7.71], [2.66, 8.5, 7.71], [2.01, 12.15, 8.16], [1.59, 7.37, 8.22], [1.13, 10.86, 8.24], [3.4, 8.83, 9.09], [1.03, 10.52, 9.75], [3.38, 8.47, 10.57], [3.92, 12.13, 10.6], [4.27, 7.22, 10.85], [0.18, 10.88, 10.98], [1.96, 8.13, 11.09], [3.88, 9.7, 11.37], [1.07, 6.91, 11.36], [1.08, 11.18, 12.19], [1.08, 6.6, 12.88], [1.05, 10.9, 13.72], [3.91, 8.1, 13.77], [1.93, 9.65, 14.02], [0.2, 6.89, 14.11], [4.23, 10.6, 14.2], [1.6, 12.14, 14.44], [3.36, 9.35, 14.5], [1.08, 7.17, 15.34], [3.39, 9.06, 16.02], [1.05, 6.89, 16.86], [1.6, 10.57, 16.91], [4.23, 12.11, 17.16], [2.5, 9.35, 17.25], [4.23, 6.59, 17.34], [1.6, 8.13, 17.59], [1.05, 11.81, 17.64], [3.39, 9.64, 18.48], [1.08, 11.53, 19.16], [3.35, 9.37, 19.97], [1.43, 6.54, 20.01], [4.19, 8.13, 20.37], [0.31, 11.7, 20.47], [1.89, 9.08, 20.39], [3.91, 10.57, 20.75], [1.04, 7.87, 20.75], [1.37, 11.7, 21.61], [1.27, 7.67, 22.3], [1.18, 11.6, 23.12], [3.97, 8.91, 23.4], [2.01, 10.47, 23.78], [0.4, 7.8, 23.56], [4.3, 11.37, 23.45], [4.22, 6.49, 23.68], [3.51, 10.22, 24.1], [1.34, 8.11, 24.87], [2.91, 9.96, 46.64], [1.96, 8.34, 47.1], [0.83, 8.34, 45.41], [4.33, 9.96, 45.4], [3.13, 9.96, 43.79], [1.98, 8.34, 43.8], [0.82, 8.34, 42.21], [4.29, 9.96, 42.21], [3.13, 9.96, 40.61], [1.98, 8.34, 40.61], [0.82, 8.34, 39.02], [4.29, 9.96, 39.02], [3.13, 9.96, 37.42], [1.98, 8.34, 37.42], [0.82, 8.34, 35.83], [4.29, 9.96, 35.83], [3.13, 9.96, 34.23], [1.98, 8.34, 34.23], [0.82, 8.34, 32.64], [4.29, 9.96, 32.64], [3.13, 9.96, 31.04], [1.98, 8.34, 31.03], [0.81, 8.34, 29.43], [4.28, 9.96, 29.44], [3.12, 9.95, 27.83], [1.98, 8.34, 27.82], [0.72, 8.3, 26.28], [4.26, 9.99, 26.2], [2.91, 0.25, 46.64], [1.96, 11.58, 47.1], [0.83, 11.58, 45.41], [4.33, 0.25, 45.4], [3.13, 0.25, 43.79], [1.98, 11.58, 43.8], [0.82, 11.58, 42.21], [4.29, 0.25, 42.21], [3.13, 0.25, 40.61], [1.98, 11.58, 40.61], [0.82, 11.58, 39.02], [4.29, 0.25, 39.02], [3.13, 0.25, 37.42], [1.98, 11.58, 37.42], [0.82, 11.58, 35.83], [4.29, 0.25, 35.83], [3.13, 0.25, 34.23], [1.98, 11.58, 34.23], [0.82, 11.58, 32.64], [4.29, 0.25, 32.64], [3.14, 0.25, 31.04], [1.99, 11.58, 31.04], [0.83, 11.58, 29.45], [4.3, 0.25, 29.45], [3.17, 0.26, 27.84], [2.03, 11.59, 27.84], [0.62, 11.61, 26.58], [4.32, 0.26, 26.2], [2.91, 3.49, 46.64], [1.96, 1.87, 47.1], [0.83, 1.87, 45.41], [4.33, 3.49, 45.4], [3.13, 3.49, 43.79], [1.98, 1.87, 43.8], [0.82, 1.87, 42.21], [4.29, 3.49, 42.21], [3.13, 3.49, 40.61], [1.98, 1.87, 40.61], [0.82, 1.87, 39.02], [4.29, 3.49, 39.02], [3.13, 3.49, 37.42], [1.98, 1.87, 37.42], [0.82, 1.87, 35.83], [4.29, 3.49, 35.83], [3.13, 3.49, 34.23], [1.98, 1.87, 34.23], [0.82, 1.87, 32.64], [4.29, 3.49, 32.64], [3.13, 3.48, 31.05], [1.99, 1.87, 31.05], [0.84, 1.86, 29.45], [4.3, 3.48, 29.45], [3.16, 3.47, 27.84], [2.03, 1.87, 27.87], [0.87, 1.88, 26.31], [4.33, 3.49, 26.23], [2.91, 6.72, 46.64], [1.96, 5.1, 47.1], [0.83, 5.1, 45.41], [4.33, 6.72, 45.4], [3.13, 6.72, 43.79], [1.98, 5.1, 43.8], [0.82, 5.1, 42.21], [4.29, 6.72, 42.21], [3.13, 6.72, 40.61], [1.98, 5.1, 40.61], [0.82, 5.1, 39.02], [4.29, 6.72, 39.02], [3.13, 6.72, 37.42], [1.98, 5.1, 37.42], [0.82, 5.1, 35.83], [4.29, 6.72, 35.83], [3.13, 6.72, 34.23], [1.98, 5.1, 34.23], [0.82, 5.1, 32.64], [4.29, 6.72, 32.64], [3.13, 6.73, 31.06], [1.99, 5.1, 31.05], [0.82, 5.1, 29.46], [4.28, 6.72, 29.48], [3.09, 6.72, 27.92], [2.02, 5.09, 27.87], [0.6, 5.09, 26.62], [4.25, 6.68, 26.41]], "relaxed_positions_A": [[1.21, 1.57, 6.66], [1.13, 6.02, 7.98], [4.05, 3.28, 7.43], [2.04, 4.87, 7.71], [0.36, 2.03, 7.71], [4.32, 5.68, 8.16], [3.9, 0.9, 8.22], [3.43, 4.39, 8.24], [1.1, 2.36, 9.09], [3.33, 4.05, 9.75], [1.07, 2.0, 10.57], [1.61, 5.65, 10.6], [1.96, 0.75, 10.85], [2.48, 4.41, 10.98], [4.27, 1.66, 11.09], [1.57, 3.23, 11.37], [3.38, 0.44, 11.36], [3.39, 4.71, 12.19], [3.39, 0.12, 12.88], [3.36, 4.42, 13.72], [1.6, 1.63, 13.77], [4.23, 3.17, 14.02], [2.5, 0.41, 14.11], [1.93, 4.12, 14.2], [3.91, 5.67, 14.44], [1.05, 2.88, 14.5], [3.39, 0.7, 15.34], [1.08, 2.59, 16.02], [3.36, 0.41, 16.86], [3.91, 4.1, 16.91], [1.93, 5.64, 17.16], [0.2, 2.88, 17.25], [1.93, 0.12, 17.34], [3.91, 1.66, 17.59], [3.36, 5.34, 17.64], [1.08, 3.17, 18.48], [3.39, 5.05, 19.16], [1.13, 2.82, 20.0], [4.13, 0.07, 20.61], [2.04, 1.6, 20.37], [2.41, 5.36, 20.32], [4.32, 2.56, 20.49], [1.63, 4.09, 20.71], [3.45, 1.41, 21.03], [3.16, 5.78, 21.57], [3.37, 1.55, 22.59], [3.1, 5.5, 23.08], [1.24, 2.72, 23.2], [3.92, 4.22, 23.28], [2.2, 1.58, 23.6], [1.67, 5.15, 23.69], [1.61, 13.13, 23.54], [0.65, 3.95, 23.91], [2.35, 1.86, 25.16], [3.52, 8.04, 6.66], [3.44, 12.49, 7.98], [1.74, 9.76, 7.43], [4.35, 11.34, 7.71], [2.66, 8.5, 7.71], [2.01, 12.15, 8.16], [1.59, 7.37, 8.22], [1.13, 10.86, 8.24], [3.4, 8.83, 9.09], [1.03, 10.52, 9.75], [3.38, 8.47, 10.57], [3.92, 12.13, 10.6], [4.27, 7.22, 10.85], [0.18, 10.88, 10.98], [1.96, 8.13, 11.09], [3.88, 9.7, 11.37], [1.07, 6.91, 11.36], [1.08, 11.18, 12.19], [1.08, 6.6, 12.88], [1.05, 10.9, 13.72], [3.91, 8.1, 13.77], [1.93, 9.65, 14.02], [0.2, 6.89, 14.11], [4.23, 10.6, 14.2], [1.6, 12.14, 14.44], [3.36, 9.35, 14.5], [1.08, 7.17, 15.34], [3.39, 9.06, 16.02], [1.05, 6.89, 16.86], [1.6, 10.57, 16.91], [4.23, 12.11, 17.16], [2.5, 9.35, 17.25], [4.23, 6.59, 17.34], [1.6, 8.13, 17.59], [1.05, 11.81, 17.64], [3.39, 9.64, 18.48], [1.08, 11.53, 19.16], [3.35, 9.33, 19.99], [1.47, 6.52, 19.95], [4.19, 8.08, 20.33], [0.34, 11.69, 20.52], [1.89, 9.02, 20.4], [3.94, 10.54, 20.73], [1.03, 7.78, 20.74], [1.44, 11.6, 21.61], [1.18, 7.55, 22.27], [1.31, 11.7, 23.14], [4.13, 9.08, 23.38], [2.19, 10.67, 23.93], [0.36, 7.8, 23.56], [4.44, 11.49, 23.48], [3.87, 6.71, 23.64], [3.7, 10.33, 24.18], [1.53, 8.11, 24.75], [3.37, 9.93, 46.65], [2.43, 8.31, 47.11], [1.29, 8.31, 45.42], [4.79, 9.93, 45.41], [3.59, 9.93, 43.81], [2.44, 8.31, 43.82], [1.29, 8.31, 42.22], [4.75, 9.93, 42.22], [3.59, 9.93, 40.63], [2.45, 8.31, 40.62], [1.29, 8.31, 39.03], [4.75, 9.93, 39.03], [3.59, 9.93, 37.44], [2.45, 8.31, 37.44], [1.29, 8.31, 35.84], [4.75, 9.93, 35.84], [3.59, 9.93, 34.25], [2.45, 8.31, 34.25], [1.29, 8.31, 32.65], [4.75, 9.93, 32.65], [3.59, 9.94, 31.05], [2.44, 8.32, 31.04], [1.27, 8.32, 29.43], [4.73, 9.93, 29.44], [3.55, 9.92, 27.86], [2.41, 8.32, 27.79], [1.1, 8.27, 26.26], [4.66, 9.98, 26.22], [3.37, 0.22, 46.65], [2.43, 11.55, 47.11], [1.29, 11.55, 45.42], [4.79, 0.22, 45.41], [3.59, 0.22, 43.81], [2.44, 11.55, 43.82], [1.29, 11.55, 42.22], [4.75, 0.22, 42.22], [3.59, 0.22, 40.63], [2.45, 11.55, 40.62], [1.29, 11.55, 39.03], [4.75, 0.22, 39.03], [3.59, 0.22, 37.44], [2.45, 11.55, 37.44], [1.29, 11.55, 35.84], [4.75, 0.22, 35.84], [3.59, 0.22, 34.25], [2.45, 11.55, 34.25], [1.29, 11.55, 32.65], [4.75, 0.22, 32.65], [3.6, 0.23, 31.05], [2.45, 11.55, 31.05], [1.27, 11.55, 29.46], [4.76, 0.23, 29.46], [3.63, 0.23, 27.86], [2.48, 11.56, 27.86], [1.04, 11.59, 26.62], [4.75, 0.25, 26.18], [3.37, 3.46, 46.65], [2.43, 1.84, 47.11], [1.29, 1.84, 45.42], [4.79, 3.46, 45.41], [3.59, 3.46, 43.81], [2.44, 1.84, 43.82], [1.29, 1.84, 42.22], [4.75, 3.46, 42.22], [3.59, 3.46, 40.63], [2.45, 1.84, 40.62], [1.29, 1.84, 39.03], [4.75, 3.46, 39.03], [3.59, 3.46, 37.44], [2.45, 1.84, 37.44], [1.29, 1.84, 35.84], [4.75, 3.46, 35.84], [3.59, 3.46, 34.25], [2.45, 1.84, 34.25], [1.29, 1.84, 32.65], [4.75, 3.46, 32.65], [3.6, 3.45, 31.05], [2.45, 1.84, 31.06], [1.31, 1.84, 29.46], [4.77, 3.46, 29.44], [3.63, 3.45, 27.83], [2.5, 1.84, 27.89], [1.35, 1.82, 26.36], [4.87, 3.47, 26.19], [3.37, 6.7, 46.65], [2.43, 5.08, 47.11], [1.29, 5.08, 45.42], [4.79, 6.7, 45.41], [3.59, 6.7, 43.81], [2.44, 5.08, 43.82], [1.29, 5.08, 42.22], [4.75, 6.7, 42.22], [3.59, 6.7, 40.63], [2.45, 5.08, 40.62], [1.29, 5.08, 39.03], [4.75, 6.7, 39.03], [3.59, 6.7, 37.44], [2.45, 5.08, 37.44], [1.29, 5.08, 35.84], [4.75, 6.7, 35.84], [3.59, 6.7, 34.25], [2.45, 5.08, 34.25], [1.29, 5.08, 32.65], [4.75, 6.7, 32.65], [3.59, 6.7, 31.07], [2.45, 5.08, 31.06], [1.27, 5.08, 29.48], [4.74, 6.71, 29.48], [3.55, 6.71, 27.94], [2.52, 5.08, 27.91], [1.1, 5.1, 26.7], [4.65, 6.63, 26.35]], "largest_force_eV_per_A": 0.069}, "run_times": ["structure search with the learned potential PET-MAD and D3 (220 atoms): 1,156 s on 16 vCPUs (AMD EPYC).", "r²SCAN+rVV10 potentials and edges of a bulk crystal in our DFT code, 2 runs (2 to 9 atoms): 5 to 6 s each on 16 vCPUs (AMD EPYC, Intel Xeon).", "HSE06 band edges of a bulk crystal in our DFT code, 2 runs (2 to 9 atoms): 7 to 9 s each on 16 vCPUs (AMD EPYC, Intel Xeon).", "r²SCAN+rVV10 relaxation of a slab in our DFT code, 4 runs (108 to 220 atoms): 65 to 1,819 s each on 16 vCPUs (Intel Xeon).", "r²SCAN+rVV10 single point of a slab in our DFT code, 3 runs (108 to 220 atoms): 49 to 172 s each on 16 vCPUs (Intel Xeon)."]}